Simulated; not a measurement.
{"title": "Ordered monolayers of R–OH (R = 1H,1H,2H,2H-perfluorodecyl) on bare RuO₂(110)", "method": "Plane-wave PAW DFT in VASP 6.6.1, at 0 K with no vibrations. rev-vdW-DF2 relaxed the structures, and r²SCAN+rVV10, optB88-vdW and BEEF-vdW are single points on those. The three vdW-DFs use VASP's recommended PAW datasets at 500 eV, and r²SCAN+rVV10 harder ones at 600 eV. The single points have real-space projectors, a dipole correction and on a metal a finer mesh of k-points than the relaxations. Smearing is Gaussian, of 0.15 eV on a metal and otherwise 0.03, and energies are extrapolated to none. At each density, rigid molecules with extended chains were packed from random starts, the learned potential PET-MAD-S with D3 relaxed and varied the best of those, and DFT relaxed the lowest few. The free molecule is the lowest of up to four conformers, with its chain extended. A second search on the potential began from the lowest arrangements of the heads and their protons that it had found with ethyl tails.", "known_errors": "This kind of calculation missed our marks against measured monolayers, each of which was compared at its measured density, or else at the one with the lowest energy per molecule. For 33 layers the change of work function was off by 0.5 to 0.6 eV (69 to 87%, by the functional), mostly too negative, which is about as poor as guessing one value. Only 8 of those were measured from a clean face, and there rev-vdW-DF2 was off by 0.4 eV (56%). The tilts of 22 were off by 23° (109%), mostly too large. The thicknesses of 13 were off by 18%, and the densities of 18 by 19%, both mostly too small. The energies are unchecked. A second, harder search of 55 random layers found a packing over 0.1 eV lower for 3 of them, by up to 0.3 eV (16%). It moved their changes of work function, which depend strongly on the packing, by about 0.14 eV (12%) on average, and by up to 1.6 eV. Finer k-points moved 16 layers' energies by at most 0.02 eV (0.3% on average). The layer is a perfect crystal with at most three molecules in its cell, on a flat face. So small a cell can space the heads unevenly, which overstates a layer's crowding. A real layer has disordered chains, domains and pinholes, and may rebuild the face, as thiolates do on Cu, Ag and Au by binding adatoms. The search started from the stated form of the head, with acidic protons free to move, so another form may be lower. No barrier to forming the layer, or to its falling apart, was calculated. The energies leave out the entropy that a gas loses on binding, and any solvent, so they don't by themselves say which density forms. ", "face": {"name": "bare RuO₂(110)", "made": "The slab was cut from the bulk crystal, with 3 trilayers. The lowest is held at the bulk's places. It keeps the lattice constants of r²SCAN+rVV10, and was relaxed again in each layer's own cell.", "caveat": "This slab's lowest state is magnetic in r²SCAN+rVV10, and more weakly so in RPBE, which wasn't checked against a measurement. The values here are with no spin."}, "molecule": {"formula": "C₁₀H₅F₁₇O", "smiles": "OCCC(F)(F)C(F)(F)C(F)(F)C(F)(F)C(F)(F)C(F)(F)C(F)(F)C(F)(F)F", "R": "1H,1H,2H,2H-perfluorodecyl"}, "equation": "R–OH → RO* + H*", "notation": "* marks what is on the face, and a negative energy is downhill from the clean face and the gas. The H* is on one of the face's anions. A tilt is from the face's normal, and the thickness runs from the clean face's highest atom to each molecule's highest, both other than H, and is averaged over the cell's molecules. The change of work function is that of the vacuum level over the face, against that under the slab.", "layers": [{"molecules_per_nm²": 3.4, "area_per_molecule_Å²": 29.4, "molecules_in_the_cell": 2, "k_points": "5×7", "energy_of_the_equation_per_molecule_eV": {"rev-vdW-DF2": -2.27, "r²SCAN+rVV10": -2.63, "optB88-vdW": -2.8, "BEEF-vdW": -2.06}, "energy_per_area_in_rev-vdW-DF2_eV_per_nm²": -7.7, "change_of_work_function_eV": {"rev-vdW-DF2": 0.47, "r²SCAN+rVV10": 0.59, "optB88-vdW": 0.5, "BEEF-vdW": 0.59}, "work_function_of_the_clean_slab_eV": {"rev-vdW-DF2": 5.67, "r²SCAN+rVV10": 5.61, "optB88-vdW": 5.75, "BEEF-vdW": 5.79}, "tilt_of_each_tail_degrees": [33, 24], "thickness_Å": 12.5, "gauche_bonds_within_the_cell's_tails": 0, "each_molecule's_bonds_to_the_face_Å": ["O–Ru 1.96", "O–Ru 1.94"], "packings_relaxed_with_the_potential": 446, "DFT's_other_packings_above_it_eV_per_molecule": [0.01], "doubts": ["Some of these results are doubtful; see the notes after them."], "notes_on_the_results": {"doubts": ["A run with spin in rev-vdW-DF2, on the relaxations' k-points, kept 1.9 μB a cell, which the values leave out."]}}, {"molecules_per_nm²": 2.55, "area_per_molecule_Å²": 39.2, "molecules_in_the_cell": 1, "k_points": "7×7", "energy_of_the_equation_per_molecule_eV": {"rev-vdW-DF2": -2.38, "r²SCAN+rVV10": -2.72, "optB88-vdW": -2.87, "BEEF-vdW": -2.12}, "energy_per_area_in_rev-vdW-DF2_eV_per_nm²": -6.1, "change_of_work_function_eV": {"rev-vdW-DF2": -0.22, "r²SCAN+rVV10": -0.11, "optB88-vdW": -0.19, "BEEF-vdW": -0.11}, "work_function_of_the_clean_slab_eV": {"rev-vdW-DF2": 5.7, "r²SCAN+rVV10": 5.61, "optB88-vdW": 5.75, "BEEF-vdW": 5.78}, "tilt_of_each_tail_degrees": [49], "thickness_Å": 10.4, "gauche_bonds_within_the_cell's_tails": 0, "each_molecule's_bonds_to_the_face_Å": ["O–Ru 1.98"], "packings_relaxed_with_the_potential": 227, "DFT's_other_packings_above_it_eV_per_molecule": [0.03, 0.07], "doubts": ["Some of these results are doubtful; see the notes after them."], "notes_on_the_results": {"doubts": ["A run with spin in rev-vdW-DF2, on the relaxations' k-points, kept 1.2 μB a cell, which the values leave out."]}}, {"molecules_per_nm²": 2.04, "area_per_molecule_Å²": 49.0, "molecules_in_the_cell": 2, "k_points": "4×5", "energy_of_the_equation_per_molecule_eV": {"rev-vdW-DF2": -2.47, "r²SCAN+rVV10": -2.86, "BEEF-vdW": -2.07}, "energy_per_area_in_rev-vdW-DF2_eV_per_nm²": -5.0, "change_of_work_function_eV": {"rev-vdW-DF2": -0.14, "r²SCAN+rVV10": -0.05, "BEEF-vdW": -0.05}, "work_function_of_the_clean_slab_eV": {"rev-vdW-DF2": 5.68, "r²SCAN+rVV10": 5.61, "BEEF-vdW": 5.78}, "tilt_of_each_tail_degrees": [61, 61], "thickness_Å": 8.1, "gauche_bonds_within_the_cell's_tails": 0, "each_molecule's_bonds_to_the_face_Å": ["O–Ru 1.97", "O–Ru 1.96"], "packings_relaxed_with_the_potential": 468, "DFT's_other_packings_above_it_eV_per_molecule": [0.09, 0.09], "doubts": ["Some of these results are doubtful; see the notes after them."], "notes_on_the_results": {"doubts": ["optB88-vdW gave no energy, since one of its runs didn't converge or stopped.", "A run with spin in rev-vdW-DF2, on the relaxations' k-points, kept 2.7 μB a cell, which the values leave out."]}}], "between_the_densities": {"molecules_per_nm²_with_the_lowest_energy_per_molecule": {"rev-vdW-DF2": 2.04, "r²SCAN+rVV10": 2.04, "BEEF-vdW": 2.55}, "one_density_is_within_0.05_eV_of_the_lowest_in_every_method": false, "energy_of_each_added_molecule_eV": {"from 2.04 to 2.55 per nm²": {"rev-vdW-DF2": -2.0, "r²SCAN+rVV10": -2.1, "BEEF-vdW": -2.3}, "from 2.55 to 3.40 per nm²": {"rev-vdW-DF2": -1.9, "r²SCAN+rVV10": -2.4, "BEEF-vdW": -1.9}}, "note": "An added molecule's energy is a small difference between two layers, which magnifies their errors several times."}, "structure_of_one_layer": {"molecules_per_nm²": 3.4, "cell_Å": [[7.709, -5.227, 0.0], [3.544, 5.227, 0.0], [0.0, 0.0, 42.0]], "atoms_Å": ["O 2.57 -1.74 1.00 held", "Ru 4.34 0.87 2.23 held", "Ru 3.85 -2.61 2.23 held", "O 6.32 1.02 2.23 held", "O 4.94 -1.02 2.23 held", "O 2.57 -1.74 3.46 held", "O 4.35 0.88 4.14", "Ru 2.58 -1.74 5.41", "Ru 5.63 0.00 5.38", "O 4.55 -1.59 5.37", "O 6.71 1.60 5.40", "O 4.35 0.86 6.64", "O 2.61 -1.70 7.35", "Ru 4.38 0.93 8.62", "Ru 3.89 -2.57 8.59", "O 6.35 1.06 8.56", "O 4.96 -0.96 8.70", "O 2.52 -1.77 9.89", "O 5.14 -3.48 1.00 held", "Ru 6.91 -0.87 2.23 held", "Ru 6.42 -4.36 2.23 held", "O 8.89 -0.73 2.23 held", "O 7.51 -2.76 2.23 held", "O 5.14 -3.48 3.46 held", "O 6.92 -0.86 4.14", "Ru 5.14 -3.47 5.40", "Ru 8.19 -1.72 5.37", "O 7.11 -3.33 5.38", "O 9.29 -0.13 5.41", "O 6.90 -0.87 6.64", "O 5.17 -3.42 7.33", "Ru 6.95 -0.82 8.61", "Ru 6.46 -4.31 8.59", "O 8.92 -0.69 8.52", "O 7.56 -2.71 8.58", "O 5.18 -3.46 9.95", "O 0.00 -0.00 1.00 held", "Ru 1.77 2.61 2.23 held", "Ru 1.28 -0.87 2.23 held", "O 3.75 2.76 2.23 held", "O 2.37 0.73 2.23 held", "O 0.00 -0.00 3.46 held", "O 9.49 -2.61 4.14", "Ru 7.71 -5.22 5.40", "Ru 3.08 1.74 5.36", "O 1.98 0.14 5.38", "O 4.15 3.35 5.41", "O 9.49 -2.61 6.56", "O 7.74 -5.16 7.34", "Ru 9.51 -2.56 8.44", "Ru 1.30 -0.81 8.58", "O 3.76 2.81 8.51", "O 2.40 0.80 8.60", "O 7.72 -5.19 9.70", "O 4.36 1.24 10.55", "C 4.44 0.25 11.56", "C 3.08 0.14 12.28", "C 3.09 -1.01 13.27", "F 4.18 -0.90 14.11", "F 3.21 -2.23 12.60", "C 1.83 -1.11 14.18", "F 0.71 -1.05 13.38", "F 1.83 -0.01 14.99", "C 1.74 -2.43 15.06", "F 0.84 -3.28 14.46", "F 2.95 -3.05 15.08", "C 1.28 -2.20 16.54", "F 2.25 -1.49 17.18", "F 0.13 -1.48 16.51", "C 1.03 -3.53 17.34", "F -0.12 -4.09 16.88", "F 2.06 -4.39 17.13", "C 0.88 -3.31 18.89", "F 2.10 -3.04 19.42", "F 0.06 -2.24 19.11", "C 0.27 -4.55 19.63", "F 0.83 -5.69 19.15", "F -1.08 -4.58 19.40", "C 0.47 -4.54 21.19", "F -0.29 -5.52 21.72", "F 1.76 -4.78 21.51", "F 0.09 -3.36 21.71", "H 4.72 -0.72 11.14", "H 5.22 0.55 12.28", "H 2.28 -0.03 11.55", "H 2.87 1.07 12.83", "O 7.07 -0.87 10.55", "C 8.29 -1.17 11.18", "C 8.18 -1.00 12.69", "C 7.56 -2.18 13.40", "F 8.28 -3.33 13.12", "F 6.27 -2.43 12.96", "C 7.53 -1.98 14.95", "F 7.00 -0.74 15.19", "F 8.84 -1.97 15.38", "C 6.73 -3.03 15.78", "F 5.41 -2.79 15.61", "F 7.00 -4.28 15.30", "C 7.06 -2.98 17.32", "F 8.27 -3.57 17.53", "F 7.12 -1.67 17.70", "C 5.99 -3.71 18.20", "F 4.84 -2.98 18.20", "F 5.74 -4.94 17.65", "C 6.44 -3.90 19.69", "F 7.35 -4.92 19.75", "F 7.03 -2.76 20.14", "C 5.24 -4.25 20.65", "F 4.38 -5.10 20.01", "F 4.58 -3.09 20.96", "C 5.67 -4.93 21.99", "F 4.61 -4.96 22.83", "F 6.08 -6.20 21.78", "F 6.67 -4.23 22.57", "H 8.62 -2.21 10.93", "H 9.08 -0.48 10.84", "H 7.61 -0.08 12.92", "H 9.19 -0.87 13.11", "H 2.04 -2.47 10.41", "H 5.59 -2.83 10.58"]}, "run_times": ["rev-vdW-DF2 relaxation of a molecule in VASP, with the learned potential PET-MAD-S choosing the steps, 2 runs (33 atoms): 599 to 876 s each on 32 vCPUs (AMD EPYC).", "single points of a molecule in VASP, in rev-vdW-DF2, optB88-vdW, BEEF-vdW (33 atoms): 692 s on 32 vCPUs (AMD EPYC).", "single points of a molecule in VASP, in r²SCAN+rVV10 (33 atoms): 335 s on 32 vCPUs (AMD EPYC).", "search over packings with the learned potential PET-MAD-S and D3, 12 runs (72 to 156 atoms): 434 to 2,082 s each on 32 vCPUs (AMD EPYC, Intel Xeon).", "rev-vdW-DF2 relaxation in VASP, with the learned potential PET-MAD-S choosing the steps, 15 runs (54 to 156 atoms): 1,926 to 25,859 s each on 32 vCPUs (AMD EPYC, Intel Xeon).", "single points in VASP, in rev-vdW-DF2, optB88-vdW, BEEF-vdW, 8 runs (54 to 156 atoms): 4,583 to 23,197 s each on 32 vCPUs (AMD EPYC).", "single points in VASP, in r²SCAN+rVV10, 5 runs (36 to 120 atoms): 4,768 to 14,192 s each on 32 vCPUs (AMD EPYC, Intel Xeon).", "single points in VASP, in rev-vdW-DF2, with spin, 3 runs (69 to 156 atoms): 1,304 to 5,919 s each on 32 vCPUs (AMD EPYC).", "search over packings with the learned potential PET-MAD-S and D3, 6 runs (45 to 69 atoms): 125 to 460 s each on 16 vCPUs (AMD EPYC, Intel Xeon).", "rev-vdW-DF2 relaxation in VASP, with the learned potential PET-MAD-S choosing the steps, 3 runs (36 atoms): 1,876 to 2,635 s each on 16 vCPUs (AMD EPYC).", "single points in VASP, in rev-vdW-DF2, optB88-vdW, BEEF-vdW, 2 runs (36 atoms): 4,511 to 7,640 s each on 16 vCPUs (AMD EPYC).", "single points in VASP, with no result as it passed its time limit: 39,604 s on 32 vCPUs (Intel Xeon).", "single points in VASP, in r²SCAN+rVV10 (156 atoms): 9,918 s on 60 vCPUs (Intel Xeon)."]}